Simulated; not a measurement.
{"material": "R-3c Zr₃O(0001) on Pca2₁ Bi₂MoO₆(120)", "family": "metals on semiconductors and insulators", "design": {"substrate": "Bi2MoO6", "film": "Zr3O", "fit": 1}, "method": "One abrupt interface between two stoichiometric slabs in vacuum, at 0 K, with the film strained to the substrate. Indices are on the axes of each space group's standard setting. Each crystal was relaxed beforehand in r²SCAN+rVV10 in VASP. The learned potential PET-MAD ranked its faces and endings, and with D3 chose the arrangement, and but for magnetic metals and some other magnets set the film's thinning and inner displacements and each slab's far face, which DFT holds as they are. r²SCAN+rVV10 in our DFT code (PAW, 480 eV, dipole correction) relaxed up to 6 Å on each side of the interface, and the same atoms of each slab alone, for up to three pairs of endings. The values are those of the pair with the highest work of separation less the cost of its two cuts, which is the potential's less what the bare slabs gain in DFT. Band edges are those of the unstrained bulk crystals in HSE06, plus any spin–orbit shift from r²SCAN in VASP, lined up by the atoms' potentials in each slab's middle, and followed to the interface along any field there.", "check_against_measurements": {"summary": "The barriers were compared with published measurements on 249 pairs, whatever face was measured and with a pair's two barriers related by its measured gap, and were 0.45 eV off for electrons and 0.53 for holes (root mean square), with the largest misses on wide gaps. Their differences between two substrates under one metal beat predicting none, though for electrons only narrowly without the gaps of over 5 eV, but those between two metals on one substrate didn't: they were 0.44 eV off against 0.38, though 70% of those measured at 0.2 eV or more had the right sign. The works were compared with those of 62 pairs, mostly from liquid drops on ceramics or glass and then raised by 28% (the median by which the solid metals' calculated surface energies exceed their liquids' measured surface tensions), and were 0.76 J/m² too high on average, most of all on nitrides, SiC and diamond, and their differences were worse than predicting none (1.04 against 0.54 J/m²). The dipole is unchecked. Where two metals' barriers were calculated to differ by 0.65 eV or more, the measured difference was typically a third of that, so a ranking of metals is the calculation's, and may not hold in real contacts. The 25 electron barriers that were calculated at 0.6 eV or less, with 1.5 eV or more for holes, were 0.5 eV too low on average. About a fifth of the library was added after this comparison: most of its magnets, ordered alloys and semimetals, every crystal of over 24 atoms, and those with Pr, Nd or a noble gas. Eleven electron barriers with those metals, seven of them Cr's, were then 0.77 eV off, or 0.43 without Cr on BN, which was 2.2 eV too low. Three more were stopped unfinished.", "properties": {"electron barrier": {"bar": "missed, with an error in a change of substrate of 0.63 eV, against a bar of 0.40 and 1.31 for predicting no change", "least_change_taken_as_resolved": "0.65 eV"}, "hole barrier": {"bar": "missed, with an error in a change of substrate of 0.80 eV, against a bar of 0.40 and 1.71 for predicting no change", "least_change_taken_as_resolved": "0.8 eV"}}, "failed": {"a barrier's change between two metals on one substrate": "an error of 0.44 eV, against a bar of 0.40 and 0.38 for predicting no change", "work of separation": "an error in a change of 1.04 J/m², against a bar of 0.45 and 0.54 for predicting no change"}}, "known_limit": "Against measurements of liquid metals on crystals with a gap, this method's works of separation did worse than predicting no change. They are those of ideal, clean faces, and can be many times the measured ones, above all on diamond, SiC and nitrides.", "warnings": ["Only those faces of Bi₂MoO₆ that have small cells were tried, so it may have one of lower energy.", "Nothing tests how far the two crystals would react in time, or whether this interface could be grown. Other faces, endings or oxygen contents can give very different values."], "caution": "Some of these results are doubtful; see the notes after them.", "substrate": {"formula": "Bi2MoO6", "space_group": "Pca2_1", "lattice_lengths_A": [5.474, 16.184, 5.473], "face": "(120)", "cells_in_the_ending": 1, "outer_planes_before_relaxing": "O₂, Mo at 1.0 Å, Bi₂O at 1.7 Å, O₇ at 2.1 Å (the cut goes through a plane of O₉, and leaves it partly filled, with O₂)", "on_the_relaxed_bare_face": "each element's outermost atom lies at a depth of 0.0 Å for O, 1.2 Å for Mo and 2.1 Å for Bi", "hse06_gap_eV": 3.05, "r2scan_rvv10_gap_without_spin_orbit_coupling_eV": 2.25, "spin_orbit_coupling_included": true, "bare_ionisation_energy_eV": 7.49, "bare_electron_affinity_eV": 4.44}, "film": {"formula": "Zr3O", "space_group": "R-3c", "lattice_lengths_A": [5.644, 5.644, 15.541], "face": "(0001)", "cells_in_the_ending": 1, "outer_planes_before_relaxing": "Zr₃, O at 1.3 Å, Zr₃ at 2.6 Å", "on_the_relaxed_bare_face": "each element's outermost atom lies at a depth of 0.0 Å for Zr and 1.3 Å for O", "note": "The lattice lengths are the unstrained crystal's, and the bare levels the strained film's.", "bare_work_function_eV": 4.4}, "fit": "4 cells of Zr₃O(0001) on 1 of Bi₂MoO₆(120), with [1-210] along [001], in 106.9 Å² and 224 atoms; the film is strained by −0.1% and −3.0% in the plane and +1.3% along its normal", "values": {"electron_barrier_eV": 0.26, "hole_barrier_eV": 2.79, "work_of_separation_J_per_m2": 4.26, "shortest_distance_across_A": 1.95, "interface_dipole_eV": -0.3}, "standard_errors": {"electron_barrier_eV": 0.2, "hole_barrier_eV": 0.2, "interface_dipole_eV": 0.2}, "definitions": {"electron_barrier_eV": "The substrate's conduction edge less the Fermi level.", "hole_barrier_eV": "The Fermi level less the substrate's valence edge.", "work_of_separation_J_per_m2": "The energy to part the interface into two relaxed slabs, with the film still strained.", "shortest_distance_across_A": "The shortest distance between an atom of the substrate and one of the film.", "interface_dipole_eV": "How far joining raises the film's levels against the substrate's, from where a common vacuum level puts them.", "standard_errors": "Rough allowances for tied endings, a field in a slab, charge in r²SCAN's bands or a semimetal's gap on the k-mesh. They aren't statistical, and leave out the method's own error."}, "search": ["the learned potential PET-MAD, with D3's dispersion, relaxed 128 placings of 4 pairs of endings, and has a work of separation of 4.28 J/m² for this one", "Bi₂MoO₆ ends, before relaxing and in one cell of its face, in O₂, Mo at 1.0 Å, Bi₂O at 1.7 Å, O₇ at 2.1 Å (the cut goes through a plane of O₉, and leaves it partly filled, with O₂)", "Zr₃O ends, before relaxing and in one cell of its face, in Zr₃, O at 1.3 Å, Zr₃ at 2.6 Å"], "other_endings": [], "bonding": "shortest distance across 1.95 Å (Zr–O, the film's atom first); contacts within 1.17 times their covalent radii and 0.7 Å of both atoms' shortest: Zr–O 24.3 per nm² at 1.95–2.27 Å, Zr–Mo 0.9 per nm² at 2.68 Å", "structure": {"cell_A": [[5.473, 0.0, 0.0], [0.0, 19.539, 0.0], [0.0, 0.0, 46.08]], "symbols": "O O Mo Bi Bi O O O O O O O O Bi Bi O O Mo Mo O Bi O Bi O O O O O O O O O O Bi Bi Mo Mo Bi Bi O O O O O O O O O O Bi Bi O O Mo Mo O Bi O Bi O O O O O O O O O O Bi Bi Mo Mo Bi Bi O O O O O O O O O O Bi Bi O O Mo Mo O Bi O Bi O O O O O O O O O O Bi Bi Mo Mo Bi Bi O O O O O O O O O O Bi Bi O O Mo Mo O Bi O Bi O O O O O O O O Bi Bi Mo O O O Zr Zr Zr O Zr Zr Zr O Zr Zr Zr O Zr Zr Zr O Zr Zr Zr O Zr Zr Zr O Zr Zr Zr O Zr Zr Zr O Zr Zr Zr O Zr Zr Zr O Zr Zr Zr O Zr Zr Zr O Zr Zr Zr O Zr Zr Zr O Zr Zr Zr O Zr Zr Zr O Zr Zr Zr O Zr Zr Zr O Zr Zr Zr O Zr Zr Zr", "substrate_atoms": 144, "positions_from_the_learned_potential_A": [[3.65, 7.04, 7.3], [0.16, 5.18, 6.75], [5.08, 6.28, 7.94], [2.81, 11.96, 8.92], [0.2, 2.27, 8.75], [0.63, 7.69, 8.45], [0.79, 13.96, 8.61], [3.6, 3.03, 9.02], [1.78, 5.24, 8.93], [1.47, 10.36, 9.09], [4.47, 0.55, 9.23], [1.57, 0.43, 9.11], [4.08, 10.3, 9.18], [2.61, 8.44, 9.21], [0.21, 18.34, 9.47], [4.46, 5.44, 9.49], [4.04, 15.3, 9.53], [2.77, 4.37, 10.0], [5.34, 14.27, 10.05], [1.31, 3.13, 10.54], [2.8, 0.66, 10.86], [1.83, 12.81, 10.8], [5.44, 10.23, 10.88], [1.53, 8.38, 11.2], [4.36, 18.23, 11.22], [1.62, 18.22, 11.18], [4.28, 8.36, 11.26], [4.47, 12.76, 10.63], [0.66, 15.28, 11.34], [4.13, 3.13, 11.5], [2.78, 5.42, 11.48], [0.52, 1.04, 11.8], [3.26, 10.81, 11.86], [2.86, 16.43, 11.79], [0.1, 6.64, 11.76], [2.79, 12.48, 12.32], [0.07, 2.75, 12.45], [2.8, 8.71, 13.0], [0.03, 18.65, 13.06], [0.58, 4.41, 13.0], [3.45, 14.11, 12.82], [0.51, 9.78, 13.4], [1.47, 12.21, 13.44], [3.34, 19.48, 13.44], [2.03, 2.37, 13.51], [1.55, 6.95, 13.53], [4.35, 16.72, 13.54], [1.61, 16.67, 13.6], [4.28, 6.89, 13.61], [2.75, 5.15, 13.88], [0.08, 14.91, 13.9], [4.77, 2.1, 13.9], [4.2, 11.83, 13.99], [2.84, 1.27, 14.64], [0.1, 11.0, 14.73], [1.47, 0.44, 15.39], [2.81, 16.9, 15.48], [2.03, 10.17, 15.48], [0.02, 7.12, 15.49], [1.55, 5.38, 15.77], [4.35, 15.14, 15.77], [1.61, 15.09, 15.84], [4.28, 5.32, 15.85], [4.77, 9.9, 15.87], [0.6, 12.32, 15.94], [4.2, 0.06, 15.94], [3.25, 2.49, 15.98], [0.6, 17.61, 16.21], [3.25, 7.83, 16.28], [2.81, 13.27, 16.33], [0.02, 3.49, 16.34], [2.84, 9.52, 16.92], [0.1, 19.22, 16.99], [2.75, 5.72, 17.57], [0.08, 15.47, 17.59], [0.51, 1.38, 17.63], [3.34, 11.13, 17.7], [0.51, 6.71, 17.93], [1.47, 9.14, 17.97], [3.34, 16.42, 17.98], [2.03, 18.84, 18.04], [1.55, 3.88, 18.06], [4.35, 13.65, 18.07], [1.61, 13.6, 18.14], [4.28, 3.82, 18.14], [2.75, 2.08, 18.42], [0.08, 11.84, 18.44], [4.77, 18.57, 18.44], [4.2, 8.77, 18.53], [2.84, 17.74, 19.18], [0.1, 7.93, 19.27], [1.47, 16.91, 19.92], [2.81, 13.83, 20.01], [2.03, 7.1, 20.01], [0.02, 4.05, 20.03], [1.55, 2.31, 20.3], [4.35, 12.07, 20.31], [1.6, 12.08, 20.4], [4.26, 2.27, 20.41], [4.77, 6.75, 20.35], [0.54, 9.13, 20.66], [4.18, 16.61, 20.47], [3.16, 18.99, 20.68], [0.64, 14.57, 20.85], [3.36, 4.75, 21.04], [2.89, 10.24, 20.92], [5.42, 0.4, 20.84], [2.92, 6.55, 21.44], [0.19, 16.24, 21.4], [2.8, 2.73, 22.03], [0.24, 12.31, 22.13], [0.54, 17.98, 22.12], [3.42, 8.18, 22.11], [0.45, 3.6, 22.45], [1.6, 6.15, 22.53], [2.83, 13.4, 22.63], [1.96, 16.02, 22.65], [1.5, 0.83, 22.75], [4.38, 10.62, 22.53], [1.58, 10.63, 22.66], [4.27, 0.85, 22.72], [2.64, 18.56, 22.82], [0.16, 8.96, 22.88], [4.65, 15.57, 23.0], [4.55, 6.16, 23.27], [3.02, 14.89, 23.53], [0.17, 4.86, 23.73], [2.19, 14.86, 25.19], [3.55, 12.0, 25.46], [1.67, 4.86, 24.79], [0.03, 1.34, 24.39], [1.32, 0.29, 26.93], [4.45, 9.84, 25.36], [1.13, 9.92, 27.04], [4.61, 19.24, 25.4], [4.45, 3.8, 24.65], [1.04, 6.71, 27.03], [4.06, 14.8, 27.02], [3.79, 1.91, 26.77], [3.28, 7.95, 25.37], [0.5, 17.18, 25.45], [2.83, 3.61, 25.89], [3.86, 5.07, 26.88], [0.99, 3.3, 26.76], [3.92, 15.02, 39.33], [2.14, 14.96, 38.27], [4.81, 16.59, 38.3], [4.82, 13.44, 38.34], [1.17, 13.35, 37.0], [0.22, 11.77, 35.77], [0.26, 14.96, 35.73], [2.95, 13.29, 35.71], [1.17, 16.59, 34.44], [4.85, 16.55, 33.11], [4.81, 13.33, 33.13], [2.11, 15.01, 33.15], [3.92, 14.95, 31.82], [2.93, 13.39, 30.48], [2.98, 16.55, 30.53], [0.26, 14.9, 30.44], [1.14, 13.31, 29.17], [4.71, 13.15, 28.01], [2.06, 14.75, 27.31], [1.9, 11.6, 27.92], [1.19, 10.13, 39.33], [4.88, 10.07, 38.27], [2.07, 11.7, 38.3], [2.08, 8.55, 38.34], [3.9, 8.47, 37.0], [2.95, 6.88, 35.77], [3.0, 10.08, 35.73], [0.22, 8.4, 35.71], [3.91, 11.7, 34.44], [2.11, 11.66, 33.11], [2.07, 8.45, 33.13], [4.85, 10.12, 33.15], [1.18, 10.06, 31.83], [0.15, 8.52, 30.51], [0.26, 11.68, 30.57], [2.98, 10.07, 30.45], [3.81, 8.42, 29.19], [1.89, 8.33, 28.03], [4.63, 9.88, 27.41], [4.66, 6.72, 27.92], [3.92, 5.25, 39.33], [2.14, 5.19, 38.27], [4.81, 6.82, 38.3], [4.82, 3.67, 38.34], [1.17, 3.59, 37.0], [0.22, 2.0, 35.77], [0.26, 5.19, 35.73], [2.95, 3.52, 35.71], [1.17, 6.82, 34.44], [4.85, 6.78, 33.11], [4.81, 3.56, 33.13], [2.11, 5.24, 33.15], [3.89, 5.2, 31.85], [2.91, 3.6, 30.62], [2.95, 6.8, 30.58], [0.18, 5.15, 30.53], [1.11, 3.49, 29.32], [4.76, 3.41, 27.96], [1.92, 5.06, 27.88], [2.01, 1.84, 28.02], [1.19, 0.36, 39.33], [4.88, 0.3, 38.27], [2.07, 1.93, 38.3], [2.08, 18.32, 38.34], [3.9, 18.24, 37.0], [2.95, 16.65, 35.77], [3.0, 0.31, 35.73], [0.22, 18.17, 35.71], [3.91, 1.93, 34.44], [2.11, 1.89, 33.11], [2.07, 18.22, 33.13], [4.85, 0.35, 33.15], [1.18, 0.28, 31.83], [0.21, 18.27, 30.49], [0.18, 1.88, 30.59], [2.98, 0.21, 30.46], [3.89, 18.17, 29.15], [2.02, 18.11, 27.89], [4.75, 0.05, 27.47], [4.74, 16.43, 28.01]], "relaxed_positions_A": [[3.65, 7.04, 7.3], [0.16, 5.18, 6.75], [5.08, 6.28, 7.94], [2.81, 11.96, 8.92], [0.2, 2.27, 8.75], [0.63, 7.69, 8.45], [0.79, 13.96, 8.61], [3.6, 3.03, 9.02], [1.78, 5.24, 8.93], [1.47, 10.36, 9.09], [4.47, 0.55, 9.23], [1.57, 0.43, 9.11], [4.08, 10.3, 9.18], [2.61, 8.44, 9.21], [0.21, 18.34, 9.47], [4.46, 5.44, 9.49], [4.04, 15.3, 9.53], [2.77, 4.37, 10.0], [5.34, 14.27, 10.05], [1.31, 3.13, 10.54], [2.8, 0.66, 10.86], [1.83, 12.81, 10.8], [5.44, 10.23, 10.88], [1.53, 8.38, 11.2], [4.36, 18.23, 11.22], [1.62, 18.22, 11.18], [4.28, 8.36, 11.26], [4.47, 12.76, 10.63], [0.66, 15.28, 11.34], [4.13, 3.13, 11.5], [2.78, 5.42, 11.48], [0.52, 1.04, 11.8], [3.26, 10.81, 11.86], [2.86, 16.43, 11.79], [0.1, 6.64, 11.76], [2.79, 12.48, 12.32], [0.07, 2.75, 12.45], [2.8, 8.71, 13.0], [0.03, 18.65, 13.06], [0.58, 4.41, 13.0], [3.45, 14.11, 12.82], [0.51, 9.78, 13.4], [1.47, 12.21, 13.44], [3.34, 19.48, 13.44], [2.03, 2.37, 13.51], [1.55, 6.95, 13.53], [4.35, 16.72, 13.54], [1.61, 16.67, 13.6], [4.28, 6.89, 13.61], [2.75, 5.15, 13.88], [0.08, 14.91, 13.9], [4.77, 2.1, 13.9], [4.2, 11.83, 13.99], [2.84, 1.27, 14.64], [0.1, 11.0, 14.73], [1.47, 0.44, 15.39], [2.81, 16.9, 15.48], [2.03, 10.17, 15.48], [0.02, 7.12, 15.49], [1.55, 5.38, 15.77], [4.35, 15.14, 15.77], [1.61, 15.09, 15.84], [4.28, 5.32, 15.85], [4.77, 9.9, 15.87], [0.6, 12.32, 15.94], [4.2, 0.06, 15.94], [3.25, 2.49, 15.98], [0.6, 17.61, 16.21], [3.25, 7.83, 16.28], [2.81, 13.27, 16.33], [0.02, 3.49, 16.34], [2.84, 9.52, 16.92], [0.1, 19.22, 16.99], [2.75, 5.72, 17.57], [0.08, 15.47, 17.59], [0.51, 1.38, 17.63], [3.34, 11.13, 17.7], [0.51, 6.71, 17.93], [1.47, 9.14, 17.97], [3.34, 16.42, 17.98], [2.03, 18.84, 18.04], [1.55, 3.88, 18.06], [4.35, 13.65, 18.07], [1.61, 13.6, 18.14], [4.28, 3.82, 18.14], [2.75, 2.08, 18.42], [0.08, 11.84, 18.44], [4.77, 18.57, 18.44], [4.2, 8.77, 18.53], [2.84, 17.74, 19.18], [0.1, 7.93, 19.27], [1.47, 16.91, 19.92], [2.81, 13.83, 20.01], [2.03, 7.1, 20.01], [0.02, 4.05, 20.03], [1.55, 2.31, 20.3], [4.35, 12.07, 20.31], [1.6, 12.04, 20.37], [4.23, 2.3, 20.4], [4.75, 6.83, 20.39], [0.58, 9.22, 20.51], [4.19, 16.6, 20.45], [3.22, 19.03, 20.52], [0.61, 14.57, 20.7], [3.41, 4.82, 21.18], [2.92, 10.25, 20.94], [5.34, 0.35, 20.9], [2.84, 6.54, 21.48], [0.19, 16.17, 21.42], [2.79, 2.64, 22.06], [0.25, 12.27, 22.14], [0.48, 17.95, 22.11], [3.4, 8.11, 22.22], [0.35, 3.64, 22.37], [1.45, 6.14, 22.54], [2.7, 13.37, 22.51], [1.85, 15.93, 22.68], [1.52, 0.8, 22.76], [4.43, 10.56, 22.54], [1.6, 10.61, 22.65], [4.28, 0.92, 22.76], [2.43, 18.4, 23.11], [0.23, 8.87, 22.86], [4.58, 15.49, 22.91], [4.52, 6.21, 23.8], [3.02, 14.75, 23.52], [0.22, 4.89, 23.7], [2.09, 15.39, 25.15], [3.73, 12.51, 25.35], [1.8, 4.53, 24.62], [0.07, 1.46, 24.4], [1.36, 0.41, 26.92], [3.35, 9.98, 26.85], [1.03, 10.08, 26.92], [4.57, 19.39, 25.48], [4.51, 3.63, 24.62], [1.19, 6.71, 26.99], [4.36, 15.04, 26.94], [3.95, 2.07, 26.8], [3.81, 8.22, 25.27], [0.38, 17.42, 25.31], [2.95, 3.7, 25.92], [4.01, 5.14, 26.86], [1.11, 3.49, 26.85], [4.03, 15.04, 39.41], [2.25, 14.98, 38.35], [4.92, 16.61, 38.38], [4.93, 13.47, 38.42], [1.28, 13.38, 37.09], [0.33, 11.79, 35.85], [0.37, 14.99, 35.81], [3.06, 13.32, 35.79], [1.28, 16.62, 34.52], [4.96, 16.57, 33.19], [4.92, 13.36, 33.21], [2.22, 15.04, 33.24], [4.08, 14.97, 31.86], [3.14, 13.4, 30.52], [3.13, 16.6, 30.59], [0.42, 14.94, 30.47], [1.41, 13.28, 29.24], [5.06, 13.45, 27.99], [2.31, 14.98, 27.05], [2.12, 11.68, 27.69], [1.3, 10.16, 39.41], [4.99, 10.1, 38.35], [2.18, 11.73, 38.38], [2.19, 8.58, 38.42], [4.01, 8.5, 37.09], [3.06, 6.91, 35.85], [3.11, 10.11, 35.81], [0.33, 8.43, 35.79], [4.02, 11.73, 34.52], [2.22, 11.69, 33.19], [2.18, 8.48, 33.21], [4.96, 10.15, 33.24], [1.24, 10.1, 31.91], [0.27, 8.51, 30.61], [0.43, 11.73, 30.54], [3.03, 10.02, 30.61], [3.84, 8.45, 29.22], [2.1, 8.43, 27.72], [4.91, 10.04, 28.05], [4.85, 6.75, 27.97], [4.03, 5.27, 39.41], [2.25, 5.21, 38.35], [4.92, 6.84, 38.38], [4.93, 3.7, 38.42], [1.28, 3.61, 37.09], [0.33, 2.02, 35.85], [0.37, 5.22, 35.81], [3.06, 3.55, 35.79], [1.28, 6.85, 34.52], [4.96, 6.8, 33.19], [4.92, 3.59, 33.21], [2.22, 5.27, 33.24], [3.99, 5.23, 31.92], [3.01, 3.62, 30.7], [3.04, 6.85, 30.62], [0.27, 5.18, 30.59], [1.23, 3.53, 29.41], [4.88, 3.53, 28.07], [2.05, 5.13, 28.0], [2.13, 1.94, 28.06], [1.3, 0.39, 39.41], [4.99, 0.33, 38.35], [2.18, 1.96, 38.38], [2.19, 18.35, 38.42], [4.01, 18.27, 37.09], [3.06, 16.68, 35.85], [3.11, 0.34, 35.81], [0.33, 18.2, 35.79], [4.02, 1.96, 34.52], [2.22, 1.92, 33.19], [2.18, 18.25, 33.21], [4.96, 0.38, 33.24], [1.3, 0.31, 31.9], [0.32, 18.33, 30.57], [0.29, 1.93, 30.67], [3.07, 0.26, 30.52], [4.0, 18.25, 29.24], [2.14, 18.26, 27.92], [4.84, 0.22, 27.57], [4.93, 16.62, 28.09]], "largest_force_eV_per_A": 0.104}, "notes_on_the_results": {"warnings": ["Bi₂MoO₆'s bare levels, and so the dipole, are those of its partly filled plane, and may be far from a real surface's. So may the line-up, where the crystals hardly bond.", "The Fermi level has reached r²SCAN's own conduction band, whose carriers hold it back, so the barriers are less sure. The edges are read just behind the relaxed atoms.", "The joined cell has rearranged, moving an atom of O in Bi₂MoO₆ by 2.4 Å, and another search could end elsewhere.", "The crystals have begun to react or mix, and the values include that. These atoms have lost at least half of their shortest bonds to their own crystal, and are bonded to the other: 1 Bi of Bi₂MoO₆ (from O to Zr), 3 O of Bi₂MoO₆ (from Bi to Zr) and 2 O of Bi₂MoO₆ (from Mo to Zr).", "Alone, the slab of Bi₂MoO₆ has rearranged, moving an atom of O by 1.4 Å. Its bare levels are that slab's, and the work is measured against it.", "Relaxation hadn't settled in the joined cell (0.10 eV/Å)."]}, "run_times": ["structure search with the learned potential PET-MAD and D3 (224 atoms): 1,556 s on 16 vCPUs (AMD EPYC).", "r²SCAN+rVV10 potentials and edges of a bulk crystal in our DFT code (36 atoms): 11 s on 16 vCPUs (AMD EPYC).", "HSE06 band edges of a bulk crystal in our DFT code (36 atoms): 47 s on 60 vCPUs (AMD EPYC).", "r²SCAN+rVV10 relaxation of a slab in our DFT code, 5 runs (80 to 224 atoms): 222 to 4,476 s each on 16 vCPUs (AMD EPYC, Intel Xeon).", "r²SCAN+rVV10 single point of a slab in our DFT code (224 atoms): 375 s on 60 vCPUs (AMD EPYC).", "r²SCAN+rVV10 single point of a slab in our DFT code, 2 runs (80 to 144 atoms): 92 to 300 s each on 16 vCPUs (AMD EPYC, Intel Xeon)."]}